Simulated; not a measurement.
{"material": "Fm-3m CeO₂(111) on I4/mmm Bi₂O₂Se(101)", "family": "junctions of semiconductors and insulators", "design": {"substrate": "Bi2O2Se", "film": "CeO2", "fit": 1}, "method": "One abrupt interface between two stoichiometric slabs in vacuum, at 0 K, with the film strained to the substrate. Indices are on the axes of each space group's standard setting. Each crystal was relaxed beforehand in r²SCAN+rVV10 in VASP. The learned potential PET-MAD ranked its faces and endings, and with D3 chose the arrangement, and but for magnetic metals and some other magnets set the film's thinning and inner displacements and each slab's far face, which DFT holds as they are. r²SCAN+rVV10 in our DFT code (PAW, 480 eV, dipole correction) relaxed up to 6 Å on each side of the interface, and the same atoms of each slab alone, for up to three pairs of endings. The values are those of the pair with the highest work of separation less the cost of its two cuts, which is the potential's less what the bare slabs gain in DFT. Band edges are those of the unstrained bulk crystals in HSE06, plus any spin–orbit shift, lined up by the atoms' potentials in each slab's middle, and followed to the interface along any field there. The spin–orbit shifts of Bi₂O₂Se are HSE06's own, on that build. They're how far the whole zone's edges move, against the mean potential, when the coupling is turned on. The spin–orbit shifts of CeO₂ are from r²SCAN in VASP.", "check_against_measurements": {"summary": "The valence offsets were compared with published measurements on 103 pairs, whatever face was measured, and the conduction offsets on 40, many of them derived from measured gaps. They were 0.91 and 0.93 eV off (root mean square). Half of the valence offsets were within 0.38 eV, but 19 missed by over 1 eV, and the worst by 3.9 eV. Sorted afterwards, those with a face that is said to be made neutral by a partly filled plane, or with a warning of a field, did no better than predicting no change, and those with a gap of over 6 eV were about 1.2 eV off. The work and the dipole are unchecked. About a fifth of the library was added after this comparison: most of its magnets, ordered alloys and semimetals, every crystal of over 24 atoms, and those with Pr, Nd or a noble gas.", "properties": {"valence offset": {"bar": "missed, with a mean error in a change of 0.92 eV, against a bar of 0.35 and 1.76 for predicting no change", "least_change_taken_as_resolved": "0.95 eV"}, "conduction offset": {"bar": "missed, with a mean error in a change of 0.70 eV, against a bar of 0.35 and 1.42 for predicting no change", "least_change_taken_as_resolved": "0.95 eV"}}}, "known_limit": "Our DFT code often warns that a k-mesh, which is shifted off Γ, lacks the crystal's symmetry. For 107 bulk crystals with that warning, the HSE06 gaps were within 0.1 eV of VASP's. Its effect on the slabs is untested.", "warnings": ["Nothing tests how far the two crystals would react in time, or whether this interface could be grown. Other faces, endings or oxygen contents can give very different values."], "caution": "Some of these results are doubtful; see the notes after them.", "substrate": {"formula": "Bi2O2Se", "space_group": "I4/mmm", "lattice_lengths_A": [3.884, 3.884, 12.224], "face": "(101)", "cells_in_the_ending": 1, "outer_planes_before_relaxing": "Bi, O at 0.4 Å, Se at 1.3 Å, O at 2.2 Å", "on_the_relaxed_bare_face": "each element's outermost atom lies at a depth of 0.0 Å for Bi, 0.2 Å for O and 1.1 Å for Se", "hse06_gap_eV": 0.86, "r2scan_rvv10_gap_without_spin_orbit_coupling_eV": 0.85, "spin_orbit_coupling_included": true, "bare_ionisation_energy_eV": 4.84, "bare_electron_affinity_eV": 3.98}, "film": {"formula": "CeO2", "space_group": "Fm-3m", "lattice_lengths_A": [5.422, 5.422, 5.422], "face": "(111)", "cells_in_the_ending": 1, "outer_planes_before_relaxing": "O, Ce at 0.8 Å, O at 1.6 Å", "on_the_relaxed_bare_face": "each element's outermost atom lies at a depth of 0.0 Å for O and 0.8 Å for Ce", "note": "The lattice lengths are the unstrained crystal's, and the bare levels the strained film's.", "hse06_gap_eV": 3.48, "r2scan_rvv10_gap_without_spin_orbit_coupling_eV": 2.23, "spin_orbit_coupling_included": true, "bare_ionisation_energy_eV": 7.3, "bare_electron_affinity_eV": 3.83}, "fit": "4 cells of CeO₂(111) on 2 of Bi₂O₂Se(101), with [10-1] along [010], in 49.8 Å² and 132 atoms; the film is strained by +1.3% and −3.4% in the plane and +1.5% along its normal", "values": {"valence_offset_eV": -2.4, "conduction_offset_eV": 0.22, "work_of_separation_J_per_m2": 0.41, "shortest_distance_across_A": 2.56, "interface_dipole_eV": 0.06, "alignment": "straddling (type I), with the lower conduction edge in Bi₂O₂Se and the higher valence edge in Bi₂O₂Se"}, "standard_errors": {}, "definitions": {"valence_offset_eV": "The film's valence edge less the substrate's.", "conduction_offset_eV": "The film's conduction edge less the substrate's.", "work_of_separation_J_per_m2": "The energy to part the interface into two relaxed slabs, with the film still strained.", "shortest_distance_across_A": "The shortest distance between an atom of the substrate and one of the film.", "interface_dipole_eV": "How far joining raises the film's levels against the substrate's, from where a common vacuum level puts them."}, "search": ["the learned potential PET-MAD, with D3's dispersion, relaxed 32 placings, and has a work of separation of 0.58 J/m² for this one", "Bi₂O₂Se ends, before relaxing and in one cell of its face, in Bi, O at 0.4 Å, Se at 1.3 Å, O at 2.2 Å", "CeO₂ ends, before relaxing and in one cell of its face, in O, Ce at 0.8 Å, O at 1.6 Å"], "other_endings": [], "bonding": "shortest distance across 2.56 Å (O–Bi, the film's atom first); contacts within 1.17 times their covalent radii and 0.7 Å of both atoms' shortest: none", "structure": {"cell_A": [[3.884, 0.0, 0.0], [0.0, 12.826, 0.0], [0.0, 0.0, 53.76]], "symbols": "Bi O Se O Bi Bi O Se O Bi Bi O Se O Bi Bi O Se O Bi Bi O Se O Bi Bi O Se O Bi Bi O Se O Bi Bi O Se O Bi Bi O Se O Bi Bi O Se O Bi Bi O Se O Bi Bi O Se O Bi O Ce O O Ce O O Ce O O Ce O O Ce O O Ce O O Ce O O Ce O O Ce O O Ce O O Ce O O Ce O O Ce O O Ce O O Ce O O Ce O O Ce O O Ce O O Ce O O Ce O O Ce O O Ce O O Ce O O Ce O", "substrate_atoms": 60, "positions_from_the_learned_potential_A": [[3.87, 1.36, 6.63], [1.94, 2.59, 6.81], [0.01, 5.84, 7.73], [3.88, 2.23, 8.61], [1.94, 3.43, 8.82], [3.88, 0.46, 10.21], [1.94, 1.75, 10.49], [3.88, 4.71, 11.41], [3.88, 1.2, 12.34], [1.94, 2.41, 12.72], [1.94, 5.83, 13.81], [1.94, 0.62, 14.19], [3.88, 3.53, 15.12], [3.88, 0.03, 16.04], [1.94, 1.23, 16.42], [1.94, 4.65, 17.51], [3.88, 5.85, 17.89], [3.88, 2.35, 18.82], [1.94, 5.27, 19.74], [1.94, 0.05, 20.12], [1.94, 3.48, 21.21], [3.88, 4.68, 21.59], [3.86, 1.18, 22.43], [1.94, 4.15, 23.41], [3.86, 5.38, 23.74], [1.94, 2.43, 25.13], [3.85, 3.62, 25.23], [3.77, 0.13, 26.24], [1.95, 3.25, 27.13], [3.67, 4.56, 27.3], [1.93, 7.77, 6.63], [3.88, 9.01, 6.81], [1.95, 12.25, 7.73], [1.94, 8.64, 8.61], [3.88, 9.84, 8.82], [1.94, 6.87, 10.21], [0.0, 8.17, 10.49], [1.94, 11.12, 11.41], [1.94, 7.62, 12.34], [3.88, 8.82, 12.72], [3.88, 12.24, 13.81], [3.88, 7.03, 14.19], [1.94, 9.94, 15.12], [1.94, 6.44, 16.04], [3.88, 7.64, 16.42], [3.88, 11.06, 17.51], [1.94, 12.27, 17.89], [1.94, 8.77, 18.82], [3.88, 11.68, 19.74], [3.88, 6.47, 20.12], [3.88, 9.89, 21.21], [1.94, 11.09, 21.59], [1.96, 7.59, 22.42], [0.0, 10.56, 23.41], [1.98, 11.78, 23.74], [0.01, 8.83, 25.13], [1.97, 10.04, 25.24], [2.05, 6.57, 26.22], [3.87, 9.63, 27.13], [2.18, 10.96, 27.31], [1.03, 9.73, 47.13], [2.98, 10.85, 46.34], [1.03, 11.91, 45.53], [2.98, 10.89, 43.99], [1.03, 11.96, 43.18], [1.03, 9.82, 42.38], [1.03, 12.01, 40.82], [1.03, 9.86, 40.02], [2.98, 10.92, 39.22], [1.03, 9.87, 37.64], [2.98, 10.93, 36.84], [1.04, 11.99, 36.04], [2.97, 10.97, 34.46], [1.03, 12.03, 33.67], [1.01, 9.88, 32.87], [1.04, 12.05, 31.32], [0.98, 9.9, 30.54], [2.99, 11.06, 29.63], [2.98, 0.12, 47.13], [1.03, 1.23, 46.34], [2.98, 2.29, 45.53], [1.03, 1.27, 43.99], [2.98, 2.34, 43.18], [2.98, 0.2, 42.38], [2.98, 2.39, 40.82], [2.98, 0.24, 40.02], [1.04, 1.3, 39.22], [2.98, 0.25, 37.64], [1.03, 1.31, 36.84], [2.98, 2.37, 36.04], [1.04, 1.34, 34.47], [2.99, 2.42, 33.7], [2.98, 0.29, 32.84], [3.01, 2.5, 31.32], [3.02, 0.34, 30.52], [1.06, 1.41, 29.79], [1.03, 3.32, 47.13], [2.98, 4.44, 46.34], [1.03, 5.5, 45.53], [2.98, 4.48, 43.99], [1.03, 5.54, 43.18], [1.03, 3.41, 42.38], [1.03, 5.59, 40.82], [1.03, 3.45, 40.02], [2.98, 4.51, 39.22], [1.03, 3.45, 37.64], [2.98, 4.52, 36.84], [1.04, 5.58, 36.04], [2.98, 4.56, 34.46], [1.03, 5.62, 33.67], [1.06, 3.47, 32.88], [1.03, 5.63, 31.31], [1.09, 3.48, 30.54], [2.98, 4.64, 29.62], [2.98, 6.53, 47.13], [1.03, 7.65, 46.34], [2.98, 8.7, 45.53], [1.03, 7.68, 43.99], [2.98, 8.75, 43.18], [2.98, 6.61, 42.38], [2.98, 8.8, 40.82], [2.98, 6.65, 40.02], [1.04, 7.71, 39.22], [2.98, 6.66, 37.64], [1.03, 7.72, 36.84], [2.98, 8.78, 36.04], [1.03, 7.75, 34.47], [2.96, 8.83, 33.7], [2.97, 6.71, 32.84], [2.94, 8.91, 31.32], [2.94, 6.76, 30.52], [1.0, 7.82, 29.79]], "relaxed_positions_A": [[3.87, 1.36, 6.63], [1.94, 2.59, 6.81], [0.01, 5.84, 7.73], [3.88, 2.23, 8.61], [1.94, 3.43, 8.82], [3.88, 0.46, 10.21], [1.94, 1.75, 10.49], [3.88, 4.71, 11.41], [3.88, 1.2, 12.34], [1.94, 2.41, 12.72], [1.94, 5.83, 13.81], [1.94, 0.62, 14.19], [3.88, 3.53, 15.12], [3.88, 0.03, 16.04], [1.94, 1.23, 16.42], [1.94, 4.65, 17.51], [3.88, 5.85, 17.89], [3.88, 2.35, 18.82], [1.94, 5.27, 19.74], [1.94, 0.05, 20.12], [1.94, 3.48, 21.21], [3.88, 4.68, 21.59], [3.86, 1.17, 22.48], [1.94, 4.14, 23.43], [3.87, 5.39, 23.71], [1.95, 2.44, 25.12], [3.87, 3.62, 25.26], [3.8, 0.1, 26.31], [1.96, 3.24, 27.15], [3.71, 4.54, 27.28], [1.93, 7.77, 6.63], [3.88, 9.01, 6.81], [1.95, 12.25, 7.73], [1.94, 8.64, 8.61], [3.88, 9.84, 8.82], [1.94, 6.87, 10.21], [0.0, 8.17, 10.49], [1.94, 11.12, 11.41], [1.94, 7.62, 12.34], [3.88, 8.82, 12.72], [3.88, 12.24, 13.81], [3.88, 7.03, 14.19], [1.94, 9.94, 15.12], [1.94, 6.44, 16.04], [3.88, 7.64, 16.42], [3.88, 11.06, 17.51], [1.94, 12.27, 17.89], [1.94, 8.77, 18.82], [3.88, 11.68, 19.74], [3.88, 6.47, 20.12], [3.88, 9.89, 21.21], [1.94, 11.09, 21.59], [1.96, 7.58, 22.47], [-0.0, 10.56, 23.43], [1.96, 11.8, 23.71], [-0.01, 8.85, 25.11], [1.96, 10.04, 25.26], [2.03, 6.53, 26.28], [3.86, 9.64, 27.14], [2.13, 10.94, 27.28], [1.03, 9.73, 47.17], [2.98, 10.85, 46.39], [1.03, 11.91, 45.58], [2.98, 10.88, 44.04], [1.03, 11.95, 43.22], [1.03, 9.82, 42.43], [1.03, 12.0, 40.86], [1.03, 9.86, 40.06], [2.98, 10.92, 39.27], [1.03, 9.86, 37.69], [2.98, 10.93, 36.89], [1.03, 11.99, 36.09], [2.97, 10.97, 34.5], [1.03, 12.03, 33.71], [1.02, 9.89, 32.92], [1.04, 12.05, 31.36], [0.99, 9.92, 30.58], [3.0, 11.06, 29.73], [2.97, 0.11, 47.17], [1.03, 1.23, 46.39], [2.98, 2.29, 45.58], [1.03, 1.27, 44.04], [2.97, 2.33, 43.22], [2.98, 0.2, 42.43], [2.98, 2.38, 40.86], [2.98, 0.24, 40.06], [1.03, 1.3, 39.27], [2.98, 0.24, 37.69], [1.03, 1.31, 36.89], [2.98, 2.37, 36.09], [1.04, 1.34, 34.51], [2.99, 2.42, 33.72], [2.98, 0.29, 32.89], [3.0, 2.5, 31.36], [3.0, 0.34, 30.56], [1.06, 1.41, 29.85], [1.03, 3.32, 47.17], [2.98, 4.44, 46.39], [1.03, 5.49, 45.58], [2.98, 4.47, 44.04], [1.03, 5.54, 43.22], [1.03, 3.4, 42.43], [1.03, 5.59, 40.86], [1.03, 3.44, 40.06], [2.98, 4.5, 39.27], [1.03, 3.45, 37.69], [2.98, 4.51, 36.89], [1.03, 5.57, 36.09], [2.98, 4.56, 34.5], [1.03, 5.62, 33.71], [1.05, 3.47, 32.91], [1.03, 5.64, 31.36], [1.08, 3.5, 30.57], [2.96, 4.65, 29.72], [2.97, 6.52, 47.17], [1.03, 7.64, 46.39], [2.98, 8.7, 45.58], [1.03, 7.68, 44.04], [2.97, 8.75, 43.22], [2.98, 6.61, 42.43], [2.98, 8.79, 40.86], [2.98, 6.65, 40.06], [1.03, 7.71, 39.27], [2.98, 6.66, 37.69], [1.03, 7.72, 36.89], [2.98, 8.78, 36.09], [1.03, 7.75, 34.51], [2.97, 8.83, 33.72], [2.97, 6.7, 32.89], [2.95, 8.91, 31.37], [2.95, 6.75, 30.56], [1.01, 7.82, 29.85]], "largest_force_eV_per_A": 0.022}, "notes_on_the_results": {"warnings": ["The comparison with measurements had no search of the whole zone, and took every spin–orbit shift from r²SCAN, so it doesn't test how the edges of Bi₂O₂Se are found here."]}, "run_times": ["structure search with the learned potential PET-MAD and D3 (132 atoms): 231 s on 16 vCPUs (Intel Xeon).", "r²SCAN+rVV10 potentials and edges of a bulk crystal in our DFT code (5 atoms): 5 s on 16 vCPUs (AMD EPYC).", "HSE06 band edges of a bulk crystal in our DFT code (5 atoms): 6 s on 16 vCPUs (AMD EPYC).", "r²SCAN+rVV10 potentials and edges of a bulk crystal in our DFT code (3 atoms): 14 s on 16 vCPUs (AMD EPYC).", "HSE06 band edges of a bulk crystal in our DFT code (3 atoms): 74 s on 16 vCPUs (AMD EPYC).", "r²SCAN+rVV10 relaxation of a slab in our DFT code, 2 runs (72 to 132 atoms): 274 to 4,331 s each on 16 vCPUs (AMD EPYC).", "r²SCAN+rVV10 single point of a slab in our DFT code, 2 runs (72 to 132 atoms): 166 to 1,153 s each on 16 vCPUs (AMD EPYC).", "r²SCAN+rVV10 relaxation of a slab in our DFT code (60 atoms): 62 s on 16 vCPUs (AMD EPYC).", "r²SCAN+rVV10 single point of a slab in our DFT code (60 atoms): 40 s on 16 vCPUs (AMD EPYC).", "HSE06 band edges of Bi₂O₂Se, at listed points and over the zone, in our DFT code (5 atoms): 14 s on 16 vCPUs (AMD EPYC).", "HSE06 band edges of Bi₂O₂Se over the zone, without and with spin–orbit coupling, each started from r²SCAN, in our DFT code (5 atoms): 34 s on 16 vCPUs (Intel Xeon).", "HSE06 band edges of CeO₂, at listed points and over the zone, in our DFT code (3 atoms): 7 s on 16 vCPUs (AMD EPYC)."]}